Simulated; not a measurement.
{"property": "how strain changes a point defect's energies", "host": "β-Ga2O3", "formula": "Ga2O3", "defect": "Zr on a site of Ga paired with an interstitial O", "symbol": "Zr_Ga–O_i", "method": "Plane-wave PAW DFT, in a supercell of 170 sites with one k-point away from Γ, Gaussian smearing of 0.01 eV and no symmetry, at 0 K and without vibrations, dispersion or spin–orbit coupling. Each charge starts from its own lowest site, structure and spin, which a search of many sites, rebonded shapes and random moves had found in r²SCAN and HSE06, without strain and with an older build. HSE06 relaxed the atoms to 0.005 eV/Å without strain, and to 0.01 at each strain of the series. DD-r²SCAN and r²SCAN each moved the atoms again, without strain. Each method has its own lattice and elastic constants, and its cutoff's middle is 510 eV in HSE06, 570 eV in DD-r²SCAN and 570 eV in r²SCAN. DD-r²SCAN is a dielectric-dependent global hybrid on r²SCAN, whose 26.5% of exact exchange is the inverse of r²SCAN's optical permittivity. G₀W₀ gives only the slope of the host's gap, on r²SCAN's orbitals and lattice and among 4×2×2 k-points, and warned that its gap or screening isn't converged. Each relaxed cell was searched for lower electronic states, with an open shell's net spin held. A strained one starts from the unstrained structure and magnetic order, so another form may come lower under strain. Dipoles come from the stress less the perfect supercell's, averaged over the defect's own symmetry. Charged formation energies have Kumagai and Oba's correction, with r²SCAN's static permittivity and its slope in the strain. Their dipoles take the band edge's own slope, in place of the program's estimated offset.", "known_error": "Against measurements, and as a share of their mean size, HSE06 missed the volumes of 12 dopants in Si, Ge, GaAs and diamond by 20% on average, the pressure shifts of 16 levels in Si, Ge, GaAs and InP by 19%, and the traceless dipoles of 6 defects in Si and diamond by 26%, with every clear sign right. Most of those levels' shifts are largely the band's own. No other host was checked, and so no oxide or nitride.", "definitions": "Strain and stress are positive in tension. The conventional cell's a lies along x and its b in the plane of x and y, and tensors are listed as xx, yy, zz, yz, xz and xy. The elastic dipole is minus the formation energy's slope in the strain, with the atoms' chemical potentials fixed. The relaxation volume is that energy's slope in the pressure, where 1 Å³ is 6.24 meV/GPa. It's the crystal's change of volume at a fixed number of sites. An atom's listed neighbours are only its nearest, and may leave out bonds that are over about a tenth longer. A charged defect's values depend on where its electrons go, and have the Fermi level tied to the valence band's top unless they name the conduction band. Where a strain splits either edge, dipoles and slopes take its mean, while the series takes the highest valence state and the lowest conduction one. Under biaxial strain the crystal is a film on the named plane with a free face, and under uniaxial stress a bar along the named direction with free sides, both by linear elasticity. The values hold only for the printed form and its copies under the host's symmetry. Any form on an unlike site or along an unlike bond wasn't strained, though it can lie close in energy and have slopes of the other sign.", "notes": ["At the charge +2: In the search this pair lay above its separated parts at every Fermi level, so it isn't bound, and would last only while they can't move.", "All the methods share a supercell and k-point that needn't have the host's symmetry. Where an unpaired electron has nearly equal orbitals to choose from, that can pick one or turn the dipole."], "host_crystal": {"space_group": "C2/m", "a_b_c_Å": {"HSE06": [12.279, 3.042, 5.808], "DD-r²SCAN": [12.163, 3.017, 5.77], "r²SCAN": [12.256, 3.04, 5.809]}, "β_in_HSE06_degrees": 103.8, "volume_per_atom_Å3": {"HSE06": 10.53, "DD-r²SCAN": 10.28, "r²SCAN": 10.51}, "bulk_modulus_GPa": {"HSE06": 181, "DD-r²SCAN": 197, "r²SCAN": 181}, "elastic_constants_in_HSE06_GPa": {"C11": 246, "C12": 127, "C13": 135, "C15": -19, "C22": 357, "C23": 81, "C25": 14, "C33": 358, "C35": 8, "C44": 52, "C46": 18, "C55": 76, "C66": 99}, "band_gap_eV": {"HSE06": 4.19, "DD-r²SCAN": 5.74, "r²SCAN": 3.02}, "gap_under_pressure_meV_per_GPa": {"HSE06": 46.3, "DD-r²SCAN": 44.7, "r²SCAN": 45.0, "G₀W₀": 53.8}, "dipole_to_add_per_unit_charge_for_the_conduction_band_in_HSE06_eV": [8.4, 7.8, 9.0, 0.0, -0.6, 0.0]}, "states": [{"charge": 2, "net_spin_μB": 1, "structure_in_HSE06": {"point_group_within_0.04_Å": "m", "in_words": "One Zr has 7 O at 2.03 to 2.34 Å, and lies 0.16 Å from a site of Ga, which in the perfect crystal has 6 neighbours at a mean 2.00 Å. One O lies between the sites, with 1 O at 1.31 Å. The host's other largest moves are Ga by 0.48 Å. The largest moments, in μB, are 0.56 on O and 0.27 on O.", "nearest_atoms_Å": ["Zr -0.71 0.00 0.92", "O 0.73 0.00 -0.92", "O 2.03 0.00 -1.05", "O -0.58 -1.73 -0.14", "O -0.58 1.73 -0.14", "O -2.75 -0.01 0.73", "O 1.21 0.00 1.80", "O -0.92 1.53 2.50", "O -0.92 -1.53 2.50", "Ga 2.75 0.00 0.84"]}, "Bader_charges_and_volumes_in_HSE06": "Zr +2.75 e and 9.5 Å³; O -0.32 e and 9.3 Å³; the perfect host's Ga +2.01 e and 7.7 Å³; the perfect host's O -1.34 e and 12.4 Å³", "elastic_dipole_eV": {"HSE06": [14.6, 22.7, 18.7, 0.0, 1.2, 0.0], "DD-r²SCAN": [16.3, 24.8, 19.8, 0.0, 1.3, 0.0], "r²SCAN": [13.9, 22.3, 18.3, 0.0, 0.8, 0.0]}, "relaxation_volume_Å3": {"HSE06": 16.0, "DD-r²SCAN": 16.0, "r²SCAN": 15.5}, "relaxation_volume_with_the_Fermi_level_at_the_conduction_band_Å3": {"HSE06": 30.9, "DD-r²SCAN": 30.3, "r²SCAN": 30.0}, "slopes_of_the_formation_energy": {"meV_per_%_of_biaxial_strain": {"(0 0 1)": {"HSE06": -261, "DD-r²SCAN": -288, "r²SCAN": -249}}, "meV_per_%_of_strain_under_uniaxial_stress": {"[1 0 0]": {"HSE06": -23, "DD-r²SCAN": -32, "r²SCAN": -17}}}}, {"charge": 1, "net_spin_μB": 0, "structure_in_HSE06": {"point_group_within_0.1_Å": "1", "in_words": "One Zr has 7 O at 2.03 to 2.20 Å, and lies on a site of Ga, which in the perfect crystal has 6 neighbours at a mean 2.00 Å. One O has 1 O at 1.47 Å, 2 Ga at 1.95 to 2.07 Å and 1 Zr at 2.13 Å, and lies 0.58 Å from a site of O, which in the perfect crystal has 3 neighbours at a mean 1.91 Å. One O lies between the sites, with 1 O at 1.47 Å, 1 Ga at 2.04 Å and 1 Zr at 2.12 Å.", "nearest_atoms_Å": ["Zr -0.29 -0.96 0.88", "O -0.46 0.86 -0.22", "O 0.71 0.10 -0.66", "Ga -0.36 2.30 1.09", "O 0.04 -2.60 -0.27", "Ga -0.46 0.58 -2.27", "O -2.32 -0.96 0.59", "O 1.69 -0.97 1.65", "O -0.45 -2.48 2.37", "O -0.44 0.62 2.40"]}, "Bader_charges_and_volumes_in_HSE06": "Zr +2.73 e and 9.4 Å³; O -0.79 e and 9.5 Å³; O -0.67 e and 10.4 Å³", "elastic_dipole_eV": {"HSE06": [14.9, 18.8, 19.1, 1.1, -1.6, -0.8], "DD-r²SCAN": [16.4, 20.9, 20.5, 1.1, -1.7, -1.1], "r²SCAN": [14.7, 19.1, 18.9, 1.0, -1.6, -0.9]}, "relaxation_volume_Å3": {"HSE06": 15.2, "DD-r²SCAN": 15.2, "r²SCAN": 15.1}, "relaxation_volume_with_the_Fermi_level_at_the_conduction_band_Å3": {"HSE06": 22.6, "DD-r²SCAN": 22.4, "r²SCAN": 22.3}, "slopes_of_the_formation_energy": {"meV_per_%_of_biaxial_strain": {"(0 0 1)": {"HSE06": -219, "DD-r²SCAN": -242, "r²SCAN": -217}}, "meV_per_%_of_strain_under_uniaxial_stress": {"[1 0 0]": {"HSE06": -27, "DD-r²SCAN": -31, "r²SCAN": -24}}}}, {"charge": -1, "net_spin_μB": 0, "structure_in_HSE06": {"point_group_within_0.1_Å": "m", "in_words": "One Zr has 5 O at 2.03 to 2.10 Å and 2 O at 2.33 to 2.34 Å, and lies 0.29 Å from a site of Ga, which in the perfect crystal has 6 neighbours at a mean 2.00 Å. One O has 3 Ga at 1.81 to 1.91 Å, and lies 0.52 Å from a site of O, which in the perfect crystal has 3 neighbours at a mean 1.91 Å. One O lies between the sites, with 2 Ga at 1.90 Å and 1 Zr at 2.03 Å. The host's other largest moves are O by 0.42 Å and O by 0.42 Å.", "nearest_atoms_Å": ["Zr 1.32 0.00 -1.35", "O -1.87 0.00 0.84", "O 0.52 0.00 0.51", "Ga -1.94 0.00 -0.98", "Ga 1.48 1.44 1.31", "Ga 1.48 -1.44 1.32", "Ga -1.74 1.53 1.97", "Ga -1.75 -1.53 1.97", "O 1.31 -1.88 -0.52", "O 1.30 1.88 -0.52", "O -0.58 0.00 -2.27", "O 3.42 0.00 -1.23", "O 1.56 1.56 -3.08", "O 1.56 -1.56 -3.07"]}, "Bader_charges_and_volumes_in_HSE06": "Zr +2.67 e and 9.6 Å³; O -1.32 e and 11.3 Å³; O -1.31 e and 11.0 Å³", "elastic_dipole_eV": {"HSE06": [20.2, 23.8, 20.6, 0.0, -2.9, 0.0], "DD-r²SCAN": [21.7, 25.8, 22.3, 0.0, -3.4, 0.0], "r²SCAN": [20.7, 24.4, 21.0, 0.0, -2.8, 0.0]}, "relaxation_volume_Å3": {"HSE06": 18.9, "DD-r²SCAN": 18.6, "r²SCAN": 19.3}, "relaxation_volume_with_the_Fermi_level_at_the_conduction_band_Å3": {"HSE06": 11.4, "DD-r²SCAN": 11.5, "r²SCAN": 12.0}, "slopes_of_the_formation_energy": {"meV_per_%_of_biaxial_strain": {"(0 0 1)": {"HSE06": -312, "DD-r²SCAN": -329, "r²SCAN": -314}}, "meV_per_%_of_strain_under_uniaxial_stress": {"[1 0 0]": {"HSE06": -57, "DD-r²SCAN": -59, "r²SCAN": -57}}}}], "levels": [{"transition": "(+2/+1)", "above_the_valence_band_eV": {"HSE06": 0.88, "DD-r²SCAN": 1.51, "r²SCAN": 0.01}, "growth_of_its_distance_from_the_valence_band_meV_per_GPa": {"HSE06": -5, "DD-r²SCAN": -5, "r²SCAN": -3}, "growth_of_its_distance_from_the_conduction_band_meV_per_GPa": {"HSE06": 52, "DD-r²SCAN": 50, "r²SCAN": 48}}, {"transition": "(+1/-1)", "above_the_valence_band_eV": {"HSE06": 2.43, "DD-r²SCAN": 3.11, "r²SCAN": 1.52}, "growth_of_its_distance_from_the_valence_band_meV_per_GPa": {"HSE06": 11, "DD-r²SCAN": 11, "r²SCAN": 13}, "growth_of_its_distance_from_the_conduction_band_meV_per_GPa": {"HSE06": 35, "DD-r²SCAN": 34, "r²SCAN": 32}}], "agreement_of_the_methods": "Each of the defect's volumes and slopes has 3 methods. Of the 16 that aren't close to zero, they agree on every sign, and their range is a median 7% of the largest size. They agree on the order of the charges' volumes.", "series_in_HSE06": {"hydrostatic_pressure": {"volume_change_%": [-1.5, 0.0, 1.5], "pressure_GPa": [2.8, 0.0, -2.63], "band_gap_eV": [4.316, 4.19, 4.065], "charge_+2": {"change_in_formation_energy_meV": [276, 0, -268], "the_same_at_the_conduction_band_meV": [528, 0, -519], "mean_distance_from_Zr_to_its_6_nearest_O_Å": [2.102, 2.109, 2.115], "mean_distance_from_O_to_its_1_nearest_O_Å": [1.308, 1.308, 1.307]}, "charge_+1": {"change_in_formation_energy_meV": [262, 0, -253], "the_same_at_the_conduction_band_meV": [388, 0, -378], "mean_distance_from_Zr_to_its_7_nearest_O_Å": [2.106, 2.113, 2.119], "mean_distance_from_O_to_its_1_nearest_O_Å": [1.467, 1.467, 1.465]}, "charge_-1": {"change_in_formation_energy_meV": [323, 0, -313], "mean_distance_from_Zr_to_its_5_nearest_O_Å": [2.064, 2.069, 2.074], "mean_distance_from_O_to_its_3_nearest_Ga_Å": [1.871, 1.877, 1.883], "mean_distance_from_O_to_its_2_nearest_Ga_Å": [1.906, 1.903, 1.9]}, "(+2/+1)_above_the_valence_band_eV": [0.862, 0.876, 0.891], "(+1/-1)_above_the_valence_band_eV": [2.456, 2.426, 2.396]}, "biaxial_strain_on_(0 0 1)": {"strain_%": [-2.0, -1.0, 0.0, 1.0, 2.0], "stress_GPa": [-7.17, -3.62, 0.0, 3.62, 7.17], "volume_change_per_unit_strain": 1.39, "band_gap_eV": [4.386, 4.293, 4.19, 4.038, 3.861], "rise_of_the_valence_top_beyond_its_mean_slope_meV": [-2, -1, 0, 41, 98], "charge_+2": {"change_in_formation_energy_meV": [539, 265, 0, -173, -305], "the_same_at_the_conduction_band_meV": [930, 470, 0, -477, -963], "mean_distance_from_Zr_to_its_6_nearest_O_Å": [2.095, 2.102, 2.109, 2.116, 2.123], "mean_distance_from_O_to_its_1_nearest_O_Å": [1.308, 1.308, 1.308, 1.307, 1.307]}, "charge_+1": {"change_in_formation_energy_meV": [458, 224, 0, -173, -322], "the_same_at_the_conduction_band_meV": [654, 326, 0, -325, -652], "mean_distance_from_Zr_to_its_7_nearest_O_Å": [2.101, 2.107, 2.113, 2.119, 2.126], "mean_distance_from_O_to_its_1_nearest_O_Å": [1.461, 1.464, 1.467, 1.469, 1.468]}, "charge_-1": {"change_in_formation_energy_meV": [620, 312, 0, -350, -714], "mean_distance_from_Zr_to_its_5_nearest_O_Å": [2.061, 2.064, 2.069, 2.075, 2.082], "mean_distance_from_O_to_its_3_nearest_Ga_Å": [1.869, 1.872, 1.877, 1.882, 1.887], "mean_distance_from_O_to_its_2_nearest_Ga_Å": [1.929, 1.905, 1.903, 1.903, 1.907]}, "(+2/+1)_above_the_valence_band_eV": [0.795, 0.835, 0.876, 0.876, 0.858], "(+1/-1)_above_the_valence_band_eV": [2.507, 2.47, 2.426, 2.337, 2.23]}, "uniaxial_stress_along_[1 0 0]": {"strain_%": [-1.0, 0.0, 1.0], "stress_GPa": [-1.6, 0.0, 1.59], "volume_change_per_unit_strain": 0.39, "band_gap_eV": [4.221, 4.19, 4.157], "charge_+2": {"change_in_formation_energy_meV": [21, 0, -15], "the_same_at_the_conduction_band_meV": [83, 0, -82], "mean_distance_from_Zr_to_its_6_nearest_O_Å": [2.108, 2.109, 2.11], "mean_distance_from_O_to_its_1_nearest_O_Å": [1.307, 1.308, 1.308]}, "charge_+1": {"change_in_formation_energy_meV": [28, 0, -23], "the_same_at_the_conduction_band_meV": [59, 0, -56], "mean_distance_from_Zr_to_its_7_nearest_O_Å": [2.112, 2.113, 2.114], "mean_distance_from_O_to_its_1_nearest_O_Å": [1.466, 1.467, 1.467]}, "charge_-1": {"change_in_formation_energy_meV": [56, 0, -59], "mean_distance_from_Zr_to_its_5_nearest_O_Å": [2.067, 2.069, 2.071], "mean_distance_from_O_to_its_3_nearest_Ga_Å": [1.88, 1.877, 1.874], "mean_distance_from_O_to_its_2_nearest_Ga_Å": [1.912, 1.903, 1.896]}, "(+2/+1)_above_the_valence_band_eV": [0.882, 0.876, 0.868], "(+1/-1)_above_the_valence_band_eV": [2.439, 2.426, 2.408]}}, "run_times": ["HSE06 relaxation and search for lower states of the perfect supercell, in the DFT code (170 atoms): 29 s on one H200.", "HSE06 relaxation and search for lower states, in the DFT code, 3 runs (171 atoms): 30 to 48 s each on one H100.", "HSE06 relaxations and searches for lower states under strain of the perfect supercell, in the DFT code, 2 runs (170 atoms): 53 to 57 s each on one H200.", "HSE06 relaxations and searches for lower states under strain of the perfect supercell, in the DFT code (170 atoms): 91 s on one H100.", "HSE06 relaxations and searches for lower states under strain, in the DFT code, 3 runs (171 atoms): 195 to 232 s each on one H100.", "DD-r²SCAN relaxation and search for lower states of the perfect supercell, in the DFT code (170 atoms): 42 s on one H200.", "DD-r²SCAN relaxation and search for lower states, in the DFT code, 3 runs (171 atoms): 45 to 57 s each on one H100.", "r²SCAN relaxation and search for lower states of the perfect supercell, in the DFT code (170 atoms): 139 s on 8 vCPUs (AMD EPYC).", "r²SCAN relaxation and search for lower states, in the DFT code, 3 runs (171 atoms): 228 to 370 s each on 8 vCPUs (AMD EPYC 9755)."]}